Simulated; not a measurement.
{"formula": "Hf3Si", "space_group": "I4/mmm", "property": "orbital make-up of the electronic states", "method": {"name": "r²SCAN, with Löwdin's projections of the states", "program": "our DFT code", "known_error": "In our tests on 61 crystals, our DFT code and VASP agreed within 0.05 eV on a centre and 1 point on a share nine times in ten, but another choice of orbitals often changes a share by 10 to 60% of itself, and typically moves a centre by 0.1 eV, or by 0.3 for an early metal's d and 0.7 for a metal's p."}, "notes": ["Our DFT code projects the states on free atoms' orbitals, made orthogonal by Löwdin's method, and our own script averages over energy, so counts and shares are approximate.", "A shell's centre is the mean energy of the middle 80% of its filled states, over all its element's atoms, and its marks are the means around their 10% and 90% points. Its count includes its share of the bonds, so a formally empty shell has one too.", "Energies are from the Fermi level, and states are counted down to −17 eV. A shell may have gaps between its marks, so its centre is a mean and needn't be a level. Weight in a distant band can pull a mark far out, and the centre too.", "Densities of states are of both spins, and are converged to about 5%, except beside narrow peaks and in dips. Those at the Fermi level are averaged over about 0.1 eV, so beside a steep edge they take in its tail.", "The rest of the states lies in shells that aren't named, such as most elements' outer s, or in no orbital, as between the atoms. Most metals' empty p shells aren't projected on, so their neighbours' counts and shares take in part of that weight.", "These states are calculated without spin–orbit coupling, which would split Hf 5d."], "caution": "The crystal's structure or ground state is in some doubt; see the notes after the results.", "values": {"filled_shells": {"Hf 5d": {"electrons_per_atom": 3.1, "centre_eV": -2.05, "lower_mark_eV": -5.1, "upper_mark_eV": -0.5}, "Si 3p": {"electrons_per_atom": 3.0, "centre_eV": -3.42, "lower_mark_eV": -5.3, "upper_mark_eV": -1.2}}, "states_at_the_fermi_level_per_eV_per_atom": 0.51, "mean_states_per_eV_per_atom_in_ranges_from_the_fermi_level": {"−1.5 to 0 eV": 0.74, "−0.3 to 0 eV": 0.57, "0 to 0.3 eV": 0.75, "0 to 1.5 eV": 0.78}, "shares_at_the_fermi_level_percent": {"Hf 5d": 79, "Si 3p": 11, "the rest": 11}, "states_at_the_fermi_level_per_eV_per_atom_of_its_element": {"Hf 5d": 0.54, "Si 3p": 0.22}}, "structure": {"cell": {"a": 4.135, "c": 9.158}, "sites": [["Hf", "2a", 0, 0, 0], ["Hf", "4d", 0, 0.5, 0.25], ["Si", "2b", 0, 0, 0.5]], "relaxed_in": "r²SCAN", "starting_structure": "a guess, made by putting other elements into a known structure and scaling its cell"}, "ground_state": {"method": "r²SCAN", "program": "our DFT code", "energy_above_hull_meV_per_atom": 323, "magnetic_order": "none"}, "notes_on_the_results": {"notes": ["Within 1.5 eV of the Fermi level the density of states, per eV and atom and averaged over about 0.1 eV, is highest (1.15) at +0.50 eV. It stays above half of that from +0.03 to +0.97 eV. Within 1.5 eV of the Fermi level it is lowest (0.40) at +1.10 eV.", "The remaining notes are on the crystal's structure and ground state.", "Another structure of this formula, one built by analogy with a form of Hf₃Ge, in space group P4_2/n, lies 284 meV per atom below the crystal."]}, "run_times": {"this_property": ["Our DFT code, r²SCAN single point with density of states (4 atoms, 10×10×10 k-mesh, 17×17×17 k-mesh for the density of states): 42 s on 4 vCPUs (AMD EPYC)."]}}